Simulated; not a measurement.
{"formula": "Ba4AcIr3O12", "space_group": "C2/m", "property": "a calculation that gave no result", "of": {"calculation": "magnetocrystalline anisotropy", "settings": {"functional": "r2SCAN", "self-consistent": false}}, "method": {"name": "magnetocrystalline anisotropy, for the crystal as relaxed in r²SCAN", "program": "dft"}, "notes": ["The remaining notes are on the crystal's structure and ground state.", "The magnetic orders were compared without spin–orbit coupling, which is strong on Ir, and can change which is lowest.", "r²SCAN can choose the wrong magnetic order, or give one to a crystal that really has none."], "caution": "The crystal's structure or ground state is in some doubt; see the notes after the results.", "structure": {"cell": {"a": 10.222, "b": 6.006, "c": 10.959, "beta": 110.7}, "sites": [["Ba", "4i", 0.1304, 0, 0.3917], ["Ba", "4i", 0.2667, 0, 0.823], ["Ac", "2a", 0, 0, 0], ["Ir", "2d", 0, 0.5, 0.5], ["Ir", "4i", 0.4346, 0, 0.2541], ["O", "4i", 0.2519, 0, 0.1236], ["O", "4i", 0.3728, 0, 0.6051], ["O", "8j", 0.0064, 0.2636, 0.8371], ["O", "8j", 0.1121, 0.264, 0.6282]], "relaxed_in": "r²SCAN", "starting_structure": "a guess, made by putting other elements into another crystal's structure, and relaxing or resizing it with learned potentials"}, "ground_state": {"method": "r²SCAN", "program": "dft", "energy_above_hull_meV_per_atom": 1, "magnetic_order": "antiferromagnetic"}, "notes_on_the_results": {"notes": ["The anisotropy is not settled, since second variation couldn't be solved, and self-consistent runs alone aren't made for an order of so low a symmetry. The finest k-mesh has 63 points, with a smearing of 0.05 eV.", "The remaining notes are on the crystal's structure and ground state.", "Without a U, the gap in r²SCAN of a compound with moments on an open d shell can be several times too narrow."]}, "run_times": {"this_calculation": ["r²SCAN single point with force-theorem magnetic anisotropy, stopped by an error (20 atoms, 63 k-points, spin-polarised): 2.6 min on 16 vCPUs (Intel Xeon).", "r²SCAN single point (20 atoms, 63 k-points, spin-polarised): 70 s on 16 vCPUs (Intel Xeon).", "pymatgen, Ewald sums of magnetic dipoles: 1 s on 4 vCPUs (Intel Xeon).", "Together these used 61 vCPU-minutes."]}}